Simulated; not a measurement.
{"material": "amorphous Si₁₄Ge₉Se₇₇", "family": "chalcogenide glasses", "design": {"Ge": 9, "As": 0, "Sb": 0, "Si": 14, "Ga": 0, "chalcogens": {"Se": 100}}, "nominal_atomic_percent": {"Si": 14, "Ge": 9, "Se": 77.0}, "method": "One small cell of this glass, which a learned potential quenched from the melt. r²SCAN-D3 in the DFT code relaxed the atoms without spin, in a cell whose volume the potential had set, and HSE06 was run on the result. A gap lies between a cell's highest filled and lowest empty levels at Γ. The gap without tail states leaves about four orbitals per hundred atoms out of each band. The formation energy is from the elements' crystals, with no correction. The quench is many orders of magnitude faster than any real melt's, and the glass has no hydrogen or pores, so a deposited film may be denser or lighter. This composition may crystallise or unmix when it is really melted. In tests r²SCAN-D3 lowered the potential's resting cells by 20 to 75 meV/atom, so the potential's structures are approximate.", "check_against_measurements": "None of these values has been checked against measurements.", "atoms_in_the_cell": {"Ge": 7, "Se": 60, "Si": 11}, "shows_crystalline_order": false, "formation_energy_ev_per_atom": -0.214, "r2scan_gap_ev": 1.474, "r2scan_gap_without_tail_states_ev": 2.072, "hse06_gap_ev": 2.122, "hse06_gap_without_tail_states_ev": 2.737, "relaxation": {"converged": true, "steps": 30, "energy_change_ev": -2.231, "largest_force_left_ev_per_angstrom": 0.032}, "structure_from_the_learned_potential": {"cubic_cell_side_angstrom": 13.685, "positions_angstrom": {"Ge": [[4.471, 13.295, 0.832], [5.994, 10.377, 13.534], [10.615, 1.589, 12.138], [9.563, 4.951, 11.809], [10.195, 11.422, 6.575], [6.653, 11.592, 7.327], [0.107, 5.016, 9.926]], "Se": [[1.525, 3.324, 4.823], [7.158, 11.384, 1.667], [6.917, 8.194, 7.874], [4.983, 3.655, 5.522], [0.465, 10.854, 10.447], [7.535, 9.834, 11.812], [5.16, 11.817, 9.17], [5.215, 12.177, 2.759], [3.461, 2.028, 11.242], [2.112, 9.253, 9.915], [12.615, 5.948, 4.858], [10.677, 1.228, 2.076], [11.129, 10.244, 2.331], [11.695, 2.524, 0.367], [11.983, 13.476, 11.373], [6.279, 13.418, 5.866], [1.156, 8.553, 13.161], [7.435, 1.322, 7.195], [9.349, 9.511, 3.682], [6.086, 5.238, 2.354], [11.789, 0.479, 7.817], [9.974, 5.077, 2.768], [12.264, 6.785, 10.395], [4.458, 11.908, 12.606], [12.265, 11.857, 7.704], [1.204, 1.327, 5.995], [6.15, 6.986, 3.991], [13.652, 9.512, 5.222], [8.246, 6.486, 10.546], [10.33, 9.164, 5.775], [1.917, 7.178, 2.883], [1.963, 10.504, 4.485], [1.896, 6.578, 6.597], [10.107, 12.095, 11.857], [5.219, 7.079, 12.558], [13.127, 3.84, 7.951], [5.17, 6.642, 7.644], [10.998, 2.907, 5.365], [2.586, 9.808, 7.675], [8.724, 0.211, 12.588], [10.253, 3.17, 10.399], [1.351, 10.852, 2.207], [2.339, 0.635, 0.959], [7.688, 2.094, 3.588], [9.988, 12.957, 4.748], [0.655, 10.82, 12.813], [13.519, 0.163, 4.481], [2.93, 4.328, 0.172], [3.229, 12.053, 7.858], [6.349, 9.604, 6.074], [4.812, 8.502, 0.706], [8.61, 7.523, 0.651], [12.136, 8.156, 1.917], [8.217, 4.862, 6.264], [5.722, 1.606, 0.476], [11.482, 6.167, 12.531], [8.08, 3.892, 13.386], [8.73, 11.636, 8.437], [0.021, 3.391, 11.654], [2.418, 5.57, 10.175]], "Si": [[2.236, 3.886, 11.712], [0.451, 4.855, 6.177], [7.152, 2.96, 5.628], [7.437, 7.619, 12.352], [6.111, 5.602, 5.834], [0.684, 8.701, 1.714], [8.162, 5.408, 1.392], [3.609, 2.183, 13.521], [0.694, 7.387, 4.815], [11.556, 0.703, 5.548], [9.802, 2.877, 3.405]]}}, "structure_relaxed_by_dft": {"cubic_cell_side_angstrom": 13.685, "positions_angstrom": {"Ge": [[4.506, 13.378, 0.888], [6.306, 10.565, 13.592], [10.679, 1.562, 12.14], [9.516, 4.92, 11.777], [10.253, 11.416, 6.857], [6.693, 11.731, 7.879], [0.081, 4.862, 9.71]], "Se": [[1.106, 3.544, 4.217], [7.236, 11.5, 1.896], [7.354, 8.491, 6.996], [4.868, 3.792, 5.835], [0.204, 10.29, 10.657], [7.973, 9.863, 12.065], [5.436, 10.524, 9.518], [5.103, 12.01, 2.745], [3.696, 2.193, 11.292], [0.816, 8.998, 8.836], [12.386, 6.248, 5.239], [10.068, 1.213, 1.943], [11.056, 10.392, 2.503], [11.584, 2.357, 0.558], [12.254, 13.679, 11.252], [5.626, 0.19, 7.679], [1.331, 7.817, 13.129], [7.44, 1.697, 7.843], [9.685, 9.179, 3.938], [5.94, 5.141, 2.247], [11.92, 0.556, 7.788], [9.769, 4.953, 2.863], [12.053, 6.513, 10.055], [5.078, 12.298, 12.54], [12.39, 11.944, 7.724], [1.205, 1.397, 5.171], [5.989, 6.9, 3.811], [0.125, 9.748, 5.105], [8.165, 6.469, 10.546], [10.592, 9.155, 6.121], [1.514, 7.084, 2.803], [2.183, 10.405, 4.107], [1.987, 6.529, 6.332], [10.896, 12.156, 12.496], [5.28, 7.326, 12.479], [0.005, 3.534, 7.734], [5.362, 7.264, 7.362], [10.809, 2.833, 5.392], [2.167, 10.548, 7.554], [8.99, 13.567, 12.348], [10.108, 3.093, 10.379], [1.469, 10.801, 1.91], [2.28, 0.485, 0.738], [7.427, 1.954, 3.977], [9.803, 12.835, 5.001], [1.969, 9.856, 12.127], [13.2, 0.13, 4.163], [2.553, 4.273, 0.174], [3.42, 11.681, 9.117], [6.702, 10.438, 5.857], [4.909, 8.76, 0.62], [8.661, 7.355, 0.682], [12.088, 8.831, 1.048], [8.151, 4.925, 6.344], [5.515, 1.859, 0.926], [11.526, 6.176, 12.293], [8.053, 3.814, 13.311], [8.878, 11.807, 8.759], [0.004, 3.154, 11.334], [2.303, 5.606, 10.203]], "Si": [[2.177, 3.842, 11.64], [0.41, 4.891, 5.966], [7.014, 2.981, 6.002], [7.524, 7.635, 12.404], [6.067, 5.737, 5.803], [0.656, 8.697, 1.448], [8.06, 5.267, 1.385], [3.525, 2.234, 13.583], [0.551, 7.525, 4.831], [11.458, 0.648, 5.553], [9.491, 2.783, 3.507]]}}, "run_times": ["a learned potential's quench at 0.5 K/ps in LAMMPS, 4 melts to a run, 4 runs (400 atoms): 3,997 to 4,931 s each on 4 vCPUs (AMD EPYC, Intel Xeon).", "a learned potential's quench of 6 small cells in LAMMPS (79 atoms): 216 s on 4 vCPUs (AMD EPYC).", "r²SCAN-D3 relaxation, 6 runs (78 to 79 atoms): 128 to 759 s each on 16 vCPUs (AMD EPYC, Intel Xeon).", "r²SCAN-D3 single point, 6 runs (78 to 79 atoms): 9 to 36 s each on 16 vCPUs (AMD EPYC, Intel Xeon).", "HSE06 single point, 6 runs (78 to 79 atoms): 22 to 64 s each on 16 vCPUs (AMD EPYC, Intel Xeon)."]}